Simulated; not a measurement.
{"title": "Diffusion of Al through Ni₃Si, as an interstitial", "series": ["Al in silicides, between the sites", "Guests in Ni₃Si, between the sites"], "method": "Plane-wave PAW DFT in our DFT code, in a neutral periodic cell of the ideal crystal, of fixed size, at 0 K, with no zero-point energy or spin–orbit coupling. The learned potential PET-MAD-S 1.6 proposed starting structures, and gives none of the values. r²SCAN relaxed them with quicker settings: a 2×2×2 k-mesh, a smearing of 0.2 eV, coarser grids, larger cores for a host's late metals, and plane waves that fade out around 390 eV. r²SCAN's energies are single points at those structures, on a 7×7×7 mesh (interpolated from a coarser one) with that cutoff at 510 eV and a search for lower electronic and magnetic states, and are extrapolated from a smearing of 0.1 eV to none. PBEsol, RPBE and optB86b-vdW gave single points on the coarse mesh, with spin only where r²SCAN has moments and with those structures stretched to each one's own lattice, and take r²SCAN's correction for the mesh.", "search": "The potential found 16 forms and tried 127 paths between them. r²SCAN then made 55 relaxations, screened the saddles that could matter by single points, and made 38 climbing-image elastic bands, from bent starts. No saddle's vibrations were calculated. The search lets the guest push out a host atom that stays near, but adds no other defect to the ideal crystal. This is diffusion through the perfect lattice, while in a real film grain boundaries are often much faster.", "definitions": "The migration barrier is the highest saddle of the lowest path found on which the guest can travel without end, over the defect's lowest form. The highest saddle over the guest's own element is the solution energy plus the barrier. The guest comes from face-centred cubic Al. A relaxation volume is by how much the defect would swell a free crystal, and directions are on the conventional cell's three axes.", "known_errors": "Interstitials' barriers in compounds haven't been checked against measurements. In tests, a final mesh 1.6 times as dense moved 9 barriers by 0.01 eV on average (0.4% of their size, and 0.03 eV at most), and 21 vacancies' formation energies by 0.03 eV on average (1.4% of their size, and 0.13 eV at most). Cells of twice the size moved 14 barriers by 0.09 eV on average (3.0% of their size, and 0.39 eV at most), and 12 vacancies' formation energies by 0.07 eV on average (2.3% of their size, and 0.29 eV at most). VASP in our DFT code's place moved 7 barriers by 0.01 eV on average (0.3% of their size, and 0.02 eV at most), and 4 vacancies' formation energies by 0.01 eV on average (0.3% of their size, and 0.02 eV at most). The search can miss a lower path or form. Of 53 routes that a test searched again, twice as hard and with other potentials, 4 ended with a saddle or a resting form over 0.1 eV lower, and 2 with one that much higher, by up to 23% of the barrier. ", "doubts": ["Some of these results are doubtful; see the notes after them."], "host": {"name": "Ni₃Si", "structure": "Cu₃Au type", "space_group": "Pm-3m (221)", "r²SCAN lattice constants, Å": [3.464, 3.464, 3.464], "r²SCAN bulk modulus, GPa": 240, "supercell": "108 sites, at least 10.39 Å from their images", "formation energy, eV per atom": {"r²SCAN": -0.43, "PBEsol": -0.53, "RPBE": -0.43, "optB86b-vdW": -0.45}, "r²SCAN mean Bader charges, e": {"Ni": -0.16, "Si": 0.47}, "r²SCAN chemical potentials, in eV from the pure elements'": {"Ni-rich": {"Ni": 0.0, "Si": -1.74}, "Si-rich": {"Ni": -0.58, "Si": 0.0}}}, "values": {"migration barrier, eV": {"r²SCAN": 1.14, "PBEsol": 1.07, "RPBE": 0.96, "optB86b-vdW": 0.99}, "solution energy, eV": {"r²SCAN": 3.01, "PBEsol": 3.04, "RPBE": 2.49, "optB86b-vdW": 2.64}, "highest saddle over the guest's own element, eV": {"r²SCAN": 4.15, "PBEsol": 4.11, "RPBE": 3.44, "optB86b-vdW": 3.63}, "directions": "That barrier is for travel within the (1 0 0) plane or any equivalent.", "migration barrier in all three dimensions, eV": {"r²SCAN": 1.21, "PBEsol": 1.25, "RPBE": 1.12, "optB86b-vdW": 1.17}, "agreement": "r²SCAN, PBEsol, RPBE and optB86b-vdW put the migration barrier from 0.96 to 1.14 eV, a spread of 16% of r²SCAN's value."}, "rates": {"about": "Each is log₁₀ of a rate in s⁻¹, as ν exp(−E/kT) with that functional's energy. ν is 4 THz, the frequency in a sine-shaped well of the limiting hop's r²SCAN height, length and mass. That leaves out the entropy and the number of equivalent hops, which can add two or more decades, and an error of 0.1 eV is 0.75 decades at 400 °C.", "one interstitial's passages over the highest saddle": {"100 °C": {"r²SCAN": -2.7, "PBEsol": -1.8, "RPBE": -0.3, "optB86b-vdW": -0.7}, "400 °C": {"r²SCAN": 4.1, "PBEsol": 4.6, "RPBE": 5.4, "optB86b-vdW": 5.2}, "800 °C": {"r²SCAN": 7.3, "PBEsol": 7.6, "RPBE": 8.1, "optB86b-vdW": 8.0}}}, "the lowest form, in r²SCAN": {"form": "The guest is on a site of Ni, 0.07 Å from its centre. Empty or shared site: Ni (3.5 Å from the guest). An atom of Ni (3.6 Å from the guest) lies off the sites, 2.04 Å from an atom of Ni. An atom of Ni (3.6 Å from the guest) lies off the sites, 2.04 Å from an atom of Ni.", "guest's nearest atoms' distances, Å": {"Ni": [2.3, 2.3, 2.38, 2.38, 2.39, 2.39, 2.48, 2.48], "Si": [2.6, 2.6, 2.6, 2.6]}, "guest's Bader charge, e": 2.23, "guest's Bader volume, Å³": 4.0, "guest's moment, μB": 0.0, "relaxation volume, Å³": 21.9, "atoms around the guest (x y z from it, Å)": "Ni 0.00 -1.39 1.83; Ni 0.00 -1.39 -1.83; Ni 0.00 1.58 -1.78; Ni 0.00 1.58 1.78; Ni 1.75 1.63 0.00; Ni -1.75 1.63 0.00; Ni 1.69 -1.81 0.00; Ni -1.69 -1.81 0.00; Si 1.86 -0.05 -1.82; Si 1.86 -0.04 1.82; Si -1.86 -0.04 -1.82; Si -1.86 -0.05 1.82; Ni 0.00 3.31 0.00; Ni 3.47 -0.08 0.00; Ni -3.47 -0.08 0.00"}, "the highest saddle, in r²SCAN": {"on a hop in which": "the guest moves 1.71 Å, an atom of Ni moves 1.66 Å and an atom of Ni moves 1.12 Å", "guest's nearest atoms' distances, Å": {"Ni": [2.1, 2.1, 2.29, 2.29, 2.39, 2.39], "Si": [2.33, 2.33]}, "guest's Bader charge, e": 2.11, "guest's Bader volume, Å³": 4.1, "guest's moment, μB": 0.0, "relaxation volume, Å³": 23.0, "atoms around the guest (x y z from it, Å)": "Ni -0.60 0.00 -2.01; Ni 2.01 0.00 0.60; Ni -0.50 0.00 2.24; Ni -2.24 0.00 0.50; Si -0.60 -2.17 0.60; Si -0.60 2.17 0.60; Ni 1.18 -1.70 -1.18; Ni 1.18 1.70 -1.18; Ni -2.18 -1.73 -1.23; Ni 1.23 -1.73 2.18; Ni -2.18 1.73 -1.23; Ni 1.23 1.73 2.18; Ni 3.06 0.00 -1.41; Ni 1.41 0.00 -3.06"}, "path": {"about": "Energies here are r²SCAN's with the quicker settings, over form A, which is the lowest with the final ones. These hops can be repeated without end, and each round advances the guest by 3.46 Å along [0 1 0] on average.", "forms": {"A": {"energy, eV": 0.0, "form": "The guest is on a site of Ni, 0.07 Å from its centre. Empty or shared site: Ni (3.5 Å from the guest). An atom of Ni (3.6 Å from the guest) lies off the sites, 2.04 Å from an atom of Ni. An atom of Ni (3.6 Å from the guest) lies off the sites, 2.04 Å from an atom of Ni."}, "B": {"energy, eV": 0.18, "form": "The guest is on a site of Ni, 0.05 Å from its centre. Empty or shared site: Ni (3.4 Å from the guest). An atom of Ni (2.3 Å from the guest) lies off the sites, 2.05 Å from an atom of Ni. An atom of Ni (4.4 Å from the guest) lies off the sites, 2.05 Å from an atom of Ni."}, "C": {"energy, eV": 0.1, "form": "The guest is on a site of Ni, 0.19 Å from its centre. Empty or shared site: Ni (2.6 Å from the guest). An atom of Ni (2.2 Å from the guest) lies off the sites, 2.04 Å from an atom of Ni. An atom of Ni (3.4 Å from the guest) lies off the sites, 2.04 Å from an atom of Ni."}, "D": {"energy, eV": 0.92, "form": "The guest lies off the sites, 0.9 Å from the nearest. Empty or shared site: Ni (0.9 Å from the guest). An atom of Ni lies off the sites, 2.04 Å from the guest."}}, "hops": [{"from": "B", "to": "C", "in which": "an atom of Ni moves 0.91 Å", "top, eV": 0.25}, {"from": "C", "to": "A", "in which": "an atom of Ni moves 0.88 Å", "top, eV": 0.15}, {"from": "A", "to": "C", "in which": "an atom of Ni moves 0.88 Å", "top, eV": 0.15}, {"from": "C", "to": "D", "in which": "the guest moves 1.71 Å, an atom of Ni moves 1.66 Å and an atom of Ni moves 1.12 Å", "top, eV": 1.12}, {"from": "D", "to": "C", "in which": "the guest moves 1.71 Å, an atom of Ni moves 1.66 Å and an atom of Ni moves 1.12 Å", "top, eV": 1.12}, {"from": "C", "to": "B", "in which": "an atom of Ni moves 0.91 Å", "top, eV": 0.25}]}, "notes_on_the_results": {"doubts": ["With the quicker settings r²SCAN also found a structure 0.12 eV under the lowest interstitial, in which the defect has come apart or disordered the host. It isn't counted."]}, "run_times": ["r²SCAN relaxation of the perfect supercell, in our DFT code (108 atoms): 38 s on 16 vCPUs (AMD EPYC).", "r²SCAN single points at the full cutoff, on the fine mesh with a search for lower electronic states, and on the coarse mesh, in our DFT code, 5 runs (108 to 109 atoms): 48 to 80 s each on one H100.", "single points in PBEsol, RPBE, optB86b-vdW, in our DFT code, 2 runs (108 to 109 atoms): 28 to 46 s each on one H100.", "relaxations of a reference crystal or molecule in each functional, in our DFT code, 8 runs (1 to 8 atoms): 6 to 23 s each on 8 vCPUs (AMD EPYC, Intel Xeon).", "a search for forms and paths with the learned potential PET-MAD-S 1.6, which only proposes structures (109 atoms): 2,714 s on 8 vCPUs (AMD EPYC).", "a stretch of the search for the lowest path, which is many r²SCAN relaxations and elastic bands, in our DFT code (109 atoms): 1,074 s on one H100."]}